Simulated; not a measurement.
{"subject": "Diffusion of O along the Σ9 (114)[1-10] symmetric tilt boundary of Mo (bcc)", "series": ["Solutes and the host's own atoms diffusing along the Σ9 (114)[1-10] symmetric tilt boundary of Mo (bcc), in which the moving element changes", "Diffusion of O along grain boundaries of Mo (bcc), in which the boundary changes", "Diffusion of O along the Σ9 (114)[1-10] symmetric tilt boundary of metals, in which the host changes"], "method": "Plane-wave PAW r²SCAN, at a cutoff of 540 eV, with no spin–orbit coupling, zero-point energy, tunnelling or entropy. The periodic cell has 144 sites and one defect, 8.9 Å from its images. Its size is fixed, as are the atoms at its second boundary, 13.6 Å away. The perfect crystal's cell has 128 sites, and meshes that are about as dense. A learned potential proposed the defect's forms and the hops between them, some of several atoms at once, within about 4.5 Å of the boundary. An optimiser of ours then relaxed on r²SCAN's forces the forms that might be lowest, and the forms and saddles of the lowest routes, aiming at 0.03 eV/Å, on 5 k-points and with a Gaussian smearing of 0.25 eV. Those runs had no spin. Each relaxed hop was traced from end to end, in steps that move no atom by more than about 1 Å, so a short one may have no points but its ends and its top. No frequencies were calculated. Each energy is a single point on 24 k-points, with a search for lower electronic states, extrapolated from a smearing of 0.15 eV. There the program solves a few k-points and interpolates to the rest, and the search's trials take a coarser mesh. The other methods are such single points on r²SCAN's deciding structures, on 24 k-points, scaled to their own volume of Mo: PBEsol (510 eV, lengths × 0.9932) and RPBE (510 eV, lengths × 1.008). Lengths, charges and moments are r²SCAN's. A route is a chain of hops that carries O on without end, at least partly along the named direction, and its migration barrier is its highest point over that defect's lowest form. Each activation energy counts from the lowest state in its own cell, so where the boundary binds the mover it can have a higher one than the crystal and still carry more. An activation energy adds the cost of forming that defect from the lowest state of O in the same cell, with the host's atoms taken from or given to the perfect crystal. O was made to travel only as an interstitial.", "known_errors": "In random cases without a gap, a second search, twice as hard and on another potential, changed the easiest direction's value by 0.03 eV on average (2% of the mean value), and by over 0.1 eV in 4 of 32, and the other direction's by 0.02 eV on average (1% of the mean value), and by over 0.1 eV in 3 of 32. In tests, mostly of metals' grain boundaries, a new search in a cell of about twice the area changed the easiest direction's value by 0.15 eV on average (8% of the mean value), and by over 0.1 eV in 7 of 12, and the other direction's by 0.13 eV on average (6% of the mean value), and by over 0.1 eV in 3 of 11. One ordered boundary or interface at 0 K isn't a real one, which is more disordered and has many routes.", "lab_check": "This sort missed its lab check, of activation energies in metals. Differences between guests in one metal were off by 0.41 eV, or 148% of their measured size. Differences between metals' self-diffusion were off by 0.50 eV, or 54% of their measured size. Most guests' measurements are of the triple product, which includes segregation, and were compared with the route's top over the guest in the perfect crystal. The median of three of our higher-energy boundaries stood for a polycrystal. Each was taken in its easiest direction, though a real polycrystal needs the harder ones too.", "clean_boundary": {"method": "r²SCAN", "crystal": "bcc", "sigma": 9, "disorientation_deg": 38.94, "energy_J_m2": 2.092, "excess_volume_A": 0.28, "work_of_separation_J_m2": 4.62, "roomiest_hole_radius_A": 2.16, "roomiest_hole_radius_in_the_bulk_A": 1.76, "repeat_in_coincidence_cells": 1, "found_by": "A search of 4,079 trials on interatomic potentials, ranked by the learned PET-MAD, varied the grains' slide, the boundary's number of atoms and its repeat, at the crystal's composition. r²SCAN relaxed the lowest candidates, and this is the lowest of those that ended soundly, or the simplest that ties with it."}, "doubts": ["Some of these results are doubtful; see the notes after them."], "in_the_perfect_crystal": [{"defect": "O on a site", "searched": {"PET-MAD": {"starts": 5, "forms": 1}, "r²SCAN": {"forms": 1}}, "forms": [{"form": "A", "O": {"neighbours_A": {"Mo": [2.03, 2.18, 2.19, 2.19, 2.19]}, "next_atom_beyond_those_A": 3.43, "Voronoi_volume_A3": 13.4, "from_the_nearest_Mo_site_A": 1.3, "Bader_charge_e": -1.2}, "over_the_lowest_form_eV": {"r²SCAN": 0.0}}], "lowest_form_over_the_lowest_state_of_O_here_eV": {"r²SCAN": 0.33, "PBEsol": 0.28, "RPBE": 0.25}}, {"defect": "O as an interstitial", "searched": {"PET-MAD": {"starts": 22, "forms": 2, "paths": 24}, "r²SCAN": {"forms": 1, "paths": 1, "further_tops_looked_at": 3}}, "forms": [{"form": "A", "O": {"neighbours_A": {"Mo": [1.93, 1.93, 2.19, 2.22, 2.27, 2.31]}, "next_atom_beyond_those_A": 3.49, "Voronoi_volume_A3": 9.8, "Bader_charge_e": -1.29}, "over_the_lowest_form_eV": {"r²SCAN": 0.02}}], "lowest_form_over_the_lowest_state_of_O_here_eV": {"r²SCAN": 0.0, "PBEsol": 0.0, "RPBE": 0.0}, "main_hops": [{"hop": 1, "between_forms": ["A", "A"], "atoms_that_move_A": [["O", 1.63]], "O_at_the_top": {"neighbours_A": {"Mo": [1.95, 1.96, 1.97, 1.97]}, "next_atom_beyond_those_A": 2.86, "Voronoi_volume_A3": 10.2, "Bader_charge_e": -1.24}, "top_over_its_two_ends_eV": {"r²SCAN": [-0.02, -0.02]}, "top_over_the_lowest_form_eV": {"r²SCAN": 0.0}}], "lowest_route_in_any_direction": {"hops_in_a_repeat": 2, "repeat_A": 3.15, "highest_hop": 1, "migration_barrier_eV": {"r²SCAN": 0.02, "PBEsol": 0.07, "RPBE": 0.1}}}], "at_the_boundary": [{"defect": "O on a site", "searched": {"PET-MAD": {"starts": 28, "forms": 12}, "r²SCAN": {"forms": 2}}, "forms": [{"form": "A", "O": {"height_A": 0.8, "neighbours_A": {"Mo": [2.05, 2.14, 2.18, 2.18, 2.19]}, "next_atom_beyond_those_A": 3.18, "Voronoi_volume_A3": 12.3, "from_the_nearest_Mo_site_A": 1.06, "Bader_charge_e": -1.23}, "over_the_lowest_form_eV": {"r²SCAN": 0.0}}]}, {"defect": "O as an interstitial", "searched": {"PET-MAD": {"starts": 102, "forms": 52, "paths": 1631}, "r²SCAN": {"forms": 15, "paths": 15, "further_tops_looked_at": 23}}, "forms": [{"form": "A", "O": {"height_A": 1.15, "neighbours_A": {"Mo": [2.06, 2.08, 2.09, 2.13, 2.17]}, "next_atom_beyond_those_A": 3.09, "Voronoi_volume_A3": 11.8, "Bader_charge_e": -1.24}, "over_the_lowest_form_eV": {"r²SCAN": 0.0}}, {"form": "B", "O": {"height_A": 1.15, "neighbours_A": {"Mo": [2.06, 2.08, 2.09, 2.13, 2.17]}, "next_atom_beyond_those_A": 3.09, "Voronoi_volume_A3": 11.8, "Bader_charge_e": -1.24}, "over_the_lowest_form_eV": {"r²SCAN": 0.0}}, {"form": "C", "O": {"height_A": 1.15, "neighbours_A": {"Mo": [2.06, 2.08, 2.09, 2.13, 2.16]}, "next_atom_beyond_those_A": 3.09, "Voronoi_volume_A3": 11.8, "Bader_charge_e": -1.24}, "over_the_lowest_form_eV": {"r²SCAN": 0.02}}, {"form": "D", "O": {"height_A": 0.96, "neighbours_A": {"Mo": [2.05, 2.07, 2.08, 2.14, 2.17]}, "next_atom_beyond_those_A": 3.11, "Voronoi_volume_A3": 11.8, "Bader_charge_e": -1.24}, "over_the_lowest_form_eV": {"r²SCAN": 0.03}}, {"form": "E", "O": {"height_A": 0.95, "neighbours_A": {"Mo": [2.05, 2.07, 2.08, 2.14, 2.18]}, "next_atom_beyond_those_A": 3.11, "Voronoi_volume_A3": 11.8, "Bader_charge_e": -1.24}, "over_the_lowest_form_eV": {"r²SCAN": 0.03}}, {"form": "F", "O": {"height_A": 0.15, "neighbours_A": {"Mo": [2.11, 2.11, 2.13, 2.14]}, "next_atom_beyond_those_A": 2.54, "Voronoi_volume_A3": 12.2, "Bader_charge_e": -1.22}, "over_the_lowest_form_eV": {"r²SCAN": 0.29}}, {"form": "G", "O": {"height_A": 0.42, "neighbours_A": {"Mo": [2.02, 2.05, 2.09, 2.15, 2.37]}, "next_atom_beyond_those_A": 2.94, "Voronoi_volume_A3": 11.6, "Bader_charge_e": -1.23}, "over_the_lowest_form_eV": {"r²SCAN": 0.43}}, {"form": "H", "O": {"height_A": 1.61, "neighbours_A": {"Mo": [2.08, 2.1, 2.12, 2.23, 2.24, 2.51]}, "next_atom_beyond_those_A": 3.31, "Voronoi_volume_A3": 10.9, "Bader_charge_e": -1.26}, "over_the_lowest_form_eV": {"r²SCAN": 0.53}}, {"form": "I", "O": {"height_A": 1.15, "neighbours_A": {"Mo": [2.04, 2.07, 2.08, 2.13, 2.28]}, "next_atom_beyond_those_A": 3.01, "Voronoi_volume_A3": 11.4, "Bader_charge_e": -1.22}, "over_the_lowest_form_eV": {"r²SCAN": 0.67}}, {"form": "J", "O": {"height_A": 1.74, "neighbours_A": {"Mo": [1.98, 2.0, 2.06, 2.1, 2.11]}, "next_atom_beyond_those_A": 3.21, "Voronoi_volume_A3": 10.6, "Bader_charge_e": -1.26}, "over_the_lowest_form_eV": {"r²SCAN": 1.01}}], "lowest_form_over_the_lowest_state_of_O_here_eV": {"r²SCAN": 0.0, "PBEsol": 0.0, "RPBE": 0.0}, "main_hops": [{"hop": 1, "between_forms": ["G", "C"], "atoms_that_move_A": [["O", 0.88]], "O_at_the_top": {"height_A": 0.42, "neighbours_A": {"Mo": [2.02, 2.05, 2.09, 2.15, 2.37]}, "next_atom_beyond_those_A": 2.94, "Voronoi_volume_A3": 11.6, "Bader_charge_e": -1.23}, "top": "Its higher end, as no barrier was found between the two.", "top_over_its_two_ends_eV": {"r²SCAN": [0.0, 0.41]}, "top_over_the_lowest_form_eV": {"r²SCAN": 0.43}}, {"hop": 2, "between_forms": ["F", "C"], "atoms_that_move_A": [["O", 1.11]], "O_at_the_top": {"height_A": 0.66, "neighbours_A": {"Mo": [2.02, 2.04, 2.11, 2.25, 2.37]}, "next_atom_beyond_those_A": 2.65, "Voronoi_volume_A3": 11.7, "Bader_charge_e": -1.24}, "top_over_its_two_ends_eV": {"r²SCAN": [0.18, 0.46]}, "top_over_the_lowest_form_eV": {"r²SCAN": 0.48}}, {"hop": 3, "between_forms": ["E", "G"], "atoms_that_move_A": [["O", 1.45], ["Mo", 1.03]], "O_at_the_top": {"height_A": 0.15, "neighbours_A": {"Mo": [2.03, 2.04, 2.1, 2.15, 2.4]}, "next_atom_beyond_those_A": 2.92, "Voronoi_volume_A3": 11.6, "Bader_charge_e": -1.22}, "top": "A saddle that converged only to 0.20 eV/Å.", "top_over_its_two_ends_eV": {"r²SCAN": [0.52, 0.11]}, "top_over_the_lowest_form_eV": {"r²SCAN": 0.54}}, {"hop": 4, "between_forms": ["H", "I"], "atoms_that_move_A": [["O", 1.08]], "O_at_the_top": {"height_A": 1.36, "neighbours_A": {"Mo": [2.05, 2.06, 2.12, 2.12]}, "next_atom_beyond_those_A": 2.64, "Voronoi_volume_A3": 11.4, "Bader_charge_e": -1.23}, "top_over_its_two_ends_eV": {"r²SCAN": [0.31, 0.17]}, "top_over_the_lowest_form_eV": {"r²SCAN": 0.84}}, {"hop": 5, "between_forms": ["E", "H"], "atoms_that_move_A": [["O", 1.56]], "O_at_the_top": {"height_A": 1.48, "neighbours_A": {"Mo": [2.02, 2.04, 2.11, 2.29]}, "next_atom_beyond_those_A": 2.58, "Voronoi_volume_A3": 11.9, "Bader_charge_e": -1.21}, "top_over_its_two_ends_eV": {"r²SCAN": [0.86, 0.35]}, "top_over_the_lowest_form_eV": {"r²SCAN": 0.89}}, {"hop": 6, "between_forms": ["D", "H"], "atoms_that_move_A": [["O", 1.56]], "O_at_the_top": {"height_A": 1.48, "neighbours_A": {"Mo": [2.02, 2.04, 2.11, 2.28]}, "next_atom_beyond_those_A": 2.59, "Voronoi_volume_A3": 11.9, "Bader_charge_e": -1.21}, "top_over_its_two_ends_eV": {"r²SCAN": [0.86, 0.35]}, "top_over_the_lowest_form_eV": {"r²SCAN": 0.89}}, {"hop": 7, "between_forms": ["J", "I"], "atoms_that_move_A": [["O", 1.14]], "O_at_the_top": {"height_A": 1.47, "neighbours_A": {"Mo": [1.98, 1.99, 2.09, 2.14]}, "next_atom_beyond_those_A": 2.47, "Voronoi_volume_A3": 11.1, "Bader_charge_e": -1.25}, "top_over_its_two_ends_eV": {"r²SCAN": [0.23, 0.58]}, "top_over_the_lowest_form_eV": {"r²SCAN": 1.24}}, {"hop": 8, "between_forms": ["E", "J"], "atoms_that_move_A": [["O", 2.22]], "O_at_the_top": {"height_A": 1.43, "neighbours_A": {"Mo": [1.9, 1.91, 2.0, 2.06]}, "next_atom_beyond_those_A": 2.57, "Voronoi_volume_A3": 10.7, "Bader_charge_e": -1.25}, "top_over_its_two_ends_eV": {"r²SCAN": [2.36, 1.38]}, "top_over_the_lowest_form_eV": {"r²SCAN": 2.39}}], "lowest_route_along_[1-10]": {"hops_in_a_repeat": 13, "repeat_A": {"[1-10]": 4.46, "[22-1]": 0.0}, "highest_hop": 6, "migration_barrier_eV": {"r²SCAN": 0.89, "PBEsol": 0.85, "RPBE": 0.8}}, "lowest_route_along_[22-1]": {"hops_in_a_repeat": 4, "repeat_A": {"[1-10]": 2.23, "[22-1]": 4.73}, "highest_hop": 8, "migration_barrier_eV": {"r²SCAN": 2.39, "PBEsol": 2.44, "RPBE": 2.18}}}], "result": {"in the perfect crystal": {"carried_in_r²SCAN_by": "O as an interstitial", "activation_energy_eV": {"r²SCAN": 0.02, "PBEsol": 0.07, "RPBE": 0.1}}, "along [1-10]": {"carried_in_r²SCAN_by": "O as an interstitial", "activation_energy_eV": {"r²SCAN": 0.89, "PBEsol": 0.85, "RPBE": 0.8}}, "along [22-1]": {"carried_in_r²SCAN_by": "O as an interstitial", "activation_energy_eV": {"r²SCAN": 2.39, "PBEsol": 2.44, "RPBE": 2.18}}, "segregation_energy_eV_negative_if_bound": {"r²SCAN": -2.42, "PBEsol": -2.36, "RPBE": -2.2}, "easiest_top_over_the_lowest_state_in_the_perfect_crystal_eV": {"r²SCAN": -1.53, "PBEsol": -1.51, "RPBE": -1.4}, "easiest_direction_less_the_perfect_crystal_eV": {"r²SCAN": 0.86, "PBEsol": 0.78, "RPBE": 0.7}, "agreement": "The methods agree on the sign. In r²SCAN, PBEsol and RPBE the activation energy is higher along the boundary. They span 0.16 eV, or 19% of the largest.", "with_the_segregation_energy_counted": {"about": "That difference plus the segregation energy is the change in the activation energy of the flux of O, while it's dilute and in equilibrium with the perfect crystal. A strongly bound one soon fills its sites, and then gains less.", "easiest_direction_less_the_perfect_crystal_eV": {"r²SCAN": -1.56, "PBEsol": -1.58, "RPBE": -1.5}, "agreement": "The methods agree on the sign. In r²SCAN, PBEsol and RPBE that flux has a lower activation energy along the boundary. They span 0.08 eV, or 5% of the largest."}, "log10_rates": {"about": "The common logarithm of (kT/h) exp(−E/kT), per second, with that activation energy as E. The prefactor is assumed, and entropies and correlation are left out, so it may be off by a few powers of ten.", "at_100_C": {"easiest direction": {"r²SCAN": 0.9, "PBEsol": 1.4, "RPBE": 2.1, "spread": 1.2}, "perfect crystal": {"r²SCAN": 12.6, "PBEsol": 11.9, "RPBE": 11.5, "spread": 1.1}}, "at_400_C": {"easiest direction": {"r²SCAN": 6.5, "PBEsol": 6.8, "RPBE": 7.2, "spread": 0.7}, "perfect crystal": {"r²SCAN": 13.0, "PBEsol": 12.6, "RPBE": 12.4, "spread": 0.6}}}}, "structures": {"of": "O as an interstitial, at the boundary, relaxed in r²SCAN", "cell_A": [[8.9117, 0.0, 0.0], [0.0, 9.4523, 0.0], [0.0, 0.0, 27.2938]], "boundary_at_z_A": 13.65, "symbols": "Mo Mo Mo Mo Mo Mo Mo Mo Mo Mo Mo Mo Mo Mo Mo Mo Mo Mo Mo Mo Mo Mo Mo Mo Mo Mo Mo Mo Mo Mo Mo Mo Mo Mo Mo Mo Mo Mo Mo Mo Mo Mo Mo Mo Mo Mo Mo Mo Mo Mo Mo Mo Mo Mo Mo Mo Mo Mo Mo Mo Mo Mo Mo Mo Mo Mo Mo Mo Mo Mo Mo Mo Mo Mo Mo Mo Mo Mo Mo Mo Mo Mo Mo Mo Mo Mo Mo Mo Mo Mo Mo Mo Mo Mo Mo Mo Mo Mo Mo Mo Mo Mo Mo Mo Mo Mo Mo Mo Mo Mo Mo Mo Mo Mo Mo Mo Mo Mo Mo Mo Mo Mo Mo Mo Mo Mo Mo Mo Mo Mo Mo Mo Mo Mo Mo Mo Mo Mo Mo Mo Mo Mo Mo Mo O", "lowest_form_A": [[1.11, 3.7, 0.08], [1.11, 1.07, 0.3], [-1.11, 3.19, 1.47], [3.34, 0.53, 25.36], [-1.11, 3.08, 26.03], [5.57, 3.7, 0.08], [5.57, 1.07, 0.3], [3.34, 3.19, 1.47], [7.8, 0.53, 25.36], [3.34, 3.08, 26.03], [3.34, 8.43, 0.08], [3.34, 5.8, 0.3], [1.11, 7.92, 1.47], [5.57, 5.26, 25.36], [1.11, 7.8, 26.03], [7.8, 8.43, 0.08], [7.8, 5.8, 0.3], [5.57, 7.92, 1.47], [10.03, 5.26, 25.36], [5.57, 7.8, 26.03], [3.34, 0.62, 2.09], [1.12, 2.66, 2.86], [1.11, 0.06, 3.55], [3.34, 2.13, 4.34], [1.11, 4.25, 5.04], [1.12, 1.62, 5.8], [-1.11, 3.73, 6.52], [3.34, 1.08, 7.31], [1.11, 3.2, 8.0], [1.11, 0.56, 8.77], [-1.11, 2.68, 9.48], [3.33, 0.02, 10.28], [1.11, 2.15, 10.96], [-1.12, 4.18, 11.71], [3.34, 1.61, 12.37], [1.12, 1.11, 13.75], [1.15, 3.79, 13.18], [3.4, 1.58, 15.13], [-1.09, 4.12, 15.8], [1.15, 2.09, 16.52], [1.14, 4.71, 17.29], [-1.12, 2.6, 18.02], [1.12, 0.47, 18.71], [1.12, 3.09, 19.48], [3.34, 0.99, 20.19], [-1.11, 3.63, 20.99], [1.11, 1.52, 21.69], [1.11, 4.14, 22.44], [3.34, 2.02, 23.15], [-1.11, 4.68, 23.95], [1.12, 2.56, 24.65], [7.8, 0.62, 2.09], [5.57, 2.66, 2.86], [5.57, 0.06, 3.55], [7.8, 2.13, 4.34], [5.57, 4.25, 5.04], [5.57, 1.62, 5.8], [3.34, 3.73, 6.52], [7.8, 1.08, 7.31], [5.57, 3.2, 8.0], [5.56, 0.57, 8.77], [3.34, 2.68, 9.48], [7.8, 0.02, 10.26], [5.57, 2.14, 10.96], [3.36, 4.2, 11.7], [7.77, 1.57, 12.33], [5.54, 1.0, 13.72], [5.56, 3.64, 13.55], [7.68, 1.42, 15.13], [3.36, 4.13, 15.81], [5.57, 2.08, 16.52], [5.57, 4.67, 17.22], [3.34, 2.61, 18.02], [5.56, 0.47, 18.71], [5.57, 3.1, 19.48], [7.8, 0.99, 20.19], [3.34, 3.63, 20.99], [5.57, 1.52, 21.69], [5.57, 4.14, 22.44], [7.8, 2.02, 23.15], [3.34, 4.68, 23.95], [5.57, 2.56, 24.65], [5.57, 5.35, 2.08], [3.34, 7.38, 2.86], [3.34, 4.78, 3.55], [5.57, 6.85, 4.34], [3.34, 8.98, 5.04], [3.34, 6.34, 5.81], [1.11, 8.46, 6.52], [5.57, 5.81, 7.3], [3.34, 7.92, 8.02], [3.35, 5.3, 8.78], [1.11, 7.41, 9.48], [5.58, 4.76, 10.27], [3.34, 6.89, 10.99], [1.12, 8.93, 11.76], [5.57, 6.35, 12.39], [3.37, 5.74, 13.77], [3.27, 8.38, 13.85], [5.57, 6.27, 15.13], [1.11, 8.82, 15.71], [3.34, 6.79, 16.52], [3.34, 9.4, 17.21], [1.12, 7.33, 18.01], [3.35, 5.21, 18.74], [3.34, 7.83, 19.48], [5.57, 5.72, 20.19], [1.11, 8.36, 20.98], [3.34, 6.25, 21.7], [3.34, 8.87, 22.44], [5.57, 6.75, 23.16], [1.12, 9.41, 23.94], [3.34, 7.28, 24.66], [10.03, 5.35, 2.08], [7.8, 7.38, 2.86], [7.8, 4.78, 3.55], [10.03, 6.85, 4.34], [7.8, 8.98, 5.04], [7.8, 6.35, 5.81], [5.57, 8.45, 6.52], [10.02, 5.82, 7.29], [7.8, 7.92, 8.02], [7.79, 5.29, 8.78], [5.57, 7.41, 9.49], [10.03, 4.78, 10.23], [7.8, 6.89, 11.0], [5.56, 8.9, 11.69], [10.03, 6.37, 12.38], [7.78, 5.74, 13.76], [7.82, 8.36, 13.97], [10.04, 6.24, 15.13], [5.54, 8.8, 15.76], [7.8, 6.78, 16.52], [7.8, 9.39, 17.21], [5.57, 7.33, 18.01], [7.8, 5.2, 18.73], [7.8, 7.82, 19.48], [10.03, 5.72, 20.2], [5.57, 8.36, 20.98], [7.8, 6.25, 21.69], [7.8, 8.87, 22.44], [10.02, 6.75, 23.16], [5.57, 9.41, 23.94], [7.8, 7.28, 24.65], [0.26, 2.81, 14.79]], "top_of_the_easiest_route_A": [[1.11, 3.7, 0.08], [1.11, 1.07, 0.3], [-1.11, 3.19, 1.47], [3.34, 0.53, 25.36], [-1.11, 3.08, 26.03], [5.57, 3.7, 0.08], [5.57, 1.07, 0.3], [3.34, 3.19, 1.47], [7.8, 0.53, 25.36], [3.34, 3.08, 26.03], [3.34, 8.43, 0.08], [3.34, 5.8, 0.3], [1.11, 7.92, 1.47], [5.57, 5.26, 25.36], [1.11, 7.8, 26.03], [7.8, 8.43, 0.08], [7.8, 5.8, 0.3], [5.57, 7.92, 1.47], [10.03, 5.26, 25.36], [5.57, 7.8, 26.03], [3.34, 0.62, 2.08], [1.12, 2.66, 2.86], [1.12, 0.06, 3.55], [3.34, 2.13, 4.34], [1.12, 4.25, 5.04], [1.12, 1.62, 5.8], [-1.11, 3.73, 6.52], [3.35, 1.08, 7.31], [1.12, 3.19, 8.02], [1.11, 0.55, 8.75], [-1.11, 2.68, 9.48], [3.34, 0.03, 10.28], [1.03, 2.04, 10.94], [-1.16, 4.19, 11.68], [3.35, 1.62, 12.36], [1.1, 1.01, 13.75], [1.09, 3.7, 14.19], [3.34, 1.54, 15.12], [-1.13, 4.12, 15.76], [1.1, 2.08, 16.53], [1.11, 4.68, 17.25], [-1.12, 2.6, 18.01], [1.11, 0.47, 18.71], [1.11, 3.1, 19.48], [3.34, 0.99, 20.19], [-1.12, 3.64, 20.98], [1.11, 1.52, 21.69], [1.11, 4.15, 22.44], [3.34, 2.02, 23.15], [-1.11, 4.68, 23.94], [1.12, 2.56, 24.65], [7.8, 0.62, 2.08], [5.57, 2.66, 2.86], [5.57, 0.06, 3.55], [7.8, 2.13, 4.34], [5.57, 4.25, 5.04], [5.57, 1.62, 5.8], [3.35, 3.73, 6.52], [7.8, 1.08, 7.31], [5.58, 3.2, 8.01], [5.57, 0.57, 8.76], [3.36, 2.69, 9.47], [7.78, 0.02, 10.26], [5.56, 2.16, 10.98], [3.48, 4.28, 11.75], [7.74, 1.61, 12.38], [5.54, 1.03, 13.73], [5.55, 3.66, 13.92], [7.78, 1.54, 15.12], [3.34, 4.12, 15.75], [5.56, 2.08, 16.52], [5.56, 4.68, 17.22], [3.33, 2.6, 18.01], [5.56, 0.48, 18.71], [5.56, 3.1, 19.48], [7.79, 0.99, 20.19], [3.34, 3.64, 20.98], [5.57, 1.52, 21.68], [5.57, 4.15, 22.44], [7.8, 2.02, 23.15], [3.34, 4.68, 23.94], [5.57, 2.56, 24.65], [5.57, 5.35, 2.08], [3.34, 7.38, 2.86], [3.35, 4.78, 3.55], [5.57, 6.85, 4.34], [3.35, 8.98, 5.04], [3.35, 6.34, 5.81], [1.12, 8.45, 6.52], [5.57, 5.81, 7.3], [3.35, 7.92, 8.02], [3.35, 5.29, 8.78], [1.12, 7.41, 9.49], [5.62, 4.77, 10.27], [3.35, 6.89, 10.98], [1.11, 8.9, 11.73], [5.6, 6.4, 12.38], [3.39, 5.82, 13.76], [3.32, 8.4, 13.98], [5.57, 6.28, 15.13], [1.11, 8.85, 15.74], [3.33, 6.8, 16.54], [3.33, 9.4, 17.22], [1.11, 7.32, 18.02], [3.34, 5.2, 18.71], [3.34, 7.83, 19.48], [5.57, 5.72, 20.19], [1.11, 8.36, 20.98], [3.34, 6.25, 21.68], [3.34, 8.87, 22.44], [5.57, 6.75, 23.16], [1.11, 9.41, 23.94], [3.34, 7.28, 24.65], [10.03, 5.35, 2.08], [7.8, 7.38, 2.86], [7.8, 4.78, 3.55], [10.03, 6.85, 4.35], [7.8, 8.98, 5.04], [7.8, 6.34, 5.81], [5.57, 8.45, 6.52], [10.03, 5.8, 7.32], [7.8, 7.92, 8.01], [7.81, 5.3, 8.77], [5.57, 7.42, 9.49], [10.05, 4.74, 10.28], [7.81, 6.89, 10.98], [5.56, 8.93, 11.69], [10.02, 6.4, 12.38], [7.78, 5.76, 13.72], [7.8, 8.38, 13.98], [10.02, 6.27, 15.12], [5.56, 8.84, 15.76], [7.8, 6.8, 16.52], [7.79, 9.4, 17.22], [5.57, 7.33, 18.01], [7.78, 5.2, 18.71], [7.79, 7.83, 19.47], [10.02, 5.72, 20.2], [5.57, 8.36, 20.98], [7.8, 6.25, 21.68], [7.8, 8.87, 22.44], [10.02, 6.75, 23.16], [5.57, 9.41, 23.94], [7.8, 7.28, 24.65], [1.64, 3.56, 12.16]]}, "notes_on_the_results": {"doubts": ["For O as an interstitial, in the perfect crystal: its path is nearly flat, and in r²SCAN, PBEsol and RPBE the point that the search took for its top lies under its lowest form, so the energies count from that point, and the barrier is the size of their difference."]}, "run_times": ["search for forms and paths on the learned potential PET-MAD, 18 runs (128 to 145 atoms): 2 to 2,152 s each on 8 vCPUs (AMD EPYC, Intel Xeon).", "search for forms and paths on the learned potential PET-MAD (145 atoms): 5,247 s on 16 vCPUs (AMD EPYC).", "r²SCAN relaxations of forms, paths and saddles in the DFT code, 45 runs (144 to 145 atoms): 262 to 5,406 s each on 16 vCPUs (AMD EPYC, Intel Xeon, Intel Xeon 6975P-C).", "r²SCAN single point, with a search for lower electronic states, in the DFT code, 2 runs (128 to 144 atoms): 411 to 2,219 s each on 16 vCPUs (Intel Xeon).", "PBEsol stresses of the perfect crystal, for its lattice, in the DFT code (1 atoms): 5 s on 16 vCPUs (AMD EPYC).", "PBEsol single point, with a search for lower electronic states, in the DFT code, 3 runs (129 to 144 atoms): 34 to 43 s each on one H100.", "RPBE stresses of the perfect crystal, for its lattice, in the DFT code (1 atoms): 4 s on 16 vCPUs (AMD EPYC).", "RPBE single point, with a search for lower electronic states, in the DFT code, 3 runs (129 to 144 atoms): 20 to 36 s each on one H100.", "r²SCAN single point, with a search for lower electronic states, in the DFT code, 18 runs (144 to 145 atoms): 49 to 63 s each on one H200.", "PBEsol single point, with a search for lower electronic states, in the DFT code, 5 runs (144 to 145 atoms): 26 to 38 s each on one H200.", "RPBE single point, with a search for lower electronic states, in the DFT code, 4 runs (145 atoms): 27 to 32 s each on one H200.", "r²SCAN relaxations of forms, paths and saddles in the DFT code, 4 runs (128 to 129 atoms): 801 to 2,592 s each on 8 vCPUs (AMD EPYC 9755, Intel Xeon).", "PBEsol single point, with a search for lower electronic states, in the DFT code, 2 runs (128 atoms): 219 to 408 s each on 16 vCPUs (AMD EPYC, Intel Xeon).", "RPBE single point, with a search for lower electronic states, in the DFT code, 3 runs (128 to 129 atoms): 174 to 499 s each on 16 vCPUs (AMD EPYC, Intel Xeon).", "r²SCAN single point, with a search for lower electronic states, in the DFT code, 3 runs (128 to 129 atoms): 33 to 39 s each on one H100."]}